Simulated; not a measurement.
{"series": "Diffusion of the Al vacancy along grain boundaries of Al3Sc (L12)", "what_changes": "the boundary", "about": "These values are gathered from the members' own records, and the series may have further members that aren't given here. A pair of members is compared in the methods that have both. The methods disagree on it if two put it in opposite orders, each by more than any stated margin, and it's otherwise too close to tell if one is within that margin. Signs are counted likewise. A percentage is null where the mean size is within the margin. Agreement between methods doesn't show that they're right.", "quantities": [{"quantity": "migration barrier in the easiest direction, in eV", "methods_and_checks": ["r²SCAN forms and saddles in the DFT code, from a learned potential's search, with the other methods as single points on those structures, scaled to their own lattices. They're at 0 K, with one defect in a small periodic cell. Each migration barrier counts from the lowest state in its own cell, so a boundary that binds the mover can have a higher one than the crystal and still carry more. A migration barrier leaves out the cost of forming the defect. Antisites weren't sought beside a guest, while one of the host's own defects stands for any small group that was found with that atom less or more. Too few measurements could be compared to pass or fail our migration barriers in conducting compounds. The mean error of r²SCAN was 1.56 eV for 3 loosely measured activation energies of guests in films of TiN (205% of their size, with all of ours too high). Such measurements disagree widely, and a film may have open gaps between its grains."], "members": [{"member": "Σ11 (113)[1-10] symmetric tilt boundary", "note": "At the boundary its lowest form is Sc on Al and an empty site of Sc, which in r²SCAN is 0.03 eV under the lowest listed one with no antisite.", "r²SCAN": 0.74, "PBEsol": 0.64, "RPBE": 0.65}, {"member": "Σ5 (210)[001] symmetric tilt boundary", "r²SCAN": 0.44, "PBEsol": 0.4, "RPBE": 0.36}, {"member": "Σ3 (112)[1-10] symmetric tilt boundary", "r²SCAN": 0.86, "PBEsol": 0.79, "RPBE": 0.75}, {"member": "Σ5 (310)[001] symmetric tilt boundary", "r²SCAN": 0.89, "PBEsol": 0.78, "RPBE": 0.71}], "agreement": {"margin": 0.05, "all methods": {"on_each_member's_sign": {"agree": 4, "disagree": 0}, "on_each_pair's_order": {"agree": 5, "disagree": 0, "too_close_to_tell": 1}}, "PBEsol against r²SCAN": {"on_each_member's_sign": {"agree": 4, "disagree": 0}, "on_each_pair's_order": {"agree": 5, "disagree": 0, "too_close_to_tell": 1}, "mean_difference": -0.08, "mean_absolute_difference_as_percent_of_the_mean_size": 10.9, "mean_absolute_difference_in_changes_between_members_as_percent_of_their_mean_size": 16.3}, "RPBE against r²SCAN": {"on_each_member's_sign": {"agree": 4, "disagree": 0}, "on_each_pair's_order": {"agree": 5, "disagree": 0, "too_close_to_tell": 1}, "mean_difference": -0.115, "mean_absolute_difference_as_percent_of_the_mean_size": 15.7, "mean_absolute_difference_in_changes_between_members_as_percent_of_their_mean_size": 21.8}}}, {"quantity": "segregation energy of the lowest state, in eV (negative where it's bound)", "methods_and_checks": ["r²SCAN forms and saddles in the DFT code, from a learned potential's search, with the other methods as single points on those structures, scaled to their own lattices. They're at 0 K, with one defect in a small periodic cell. Each migration barrier counts from the lowest state in its own cell, so a boundary that binds the mover can have a higher one than the crystal and still carry more. A migration barrier leaves out the cost of forming the defect. Antisites weren't sought beside a guest, while one of the host's own defects stands for any small group that was found with that atom less or more. Too few measurements could be compared to pass or fail our migration barriers in conducting compounds. The mean error of r²SCAN was 1.56 eV for 3 loosely measured activation energies of guests in films of TiN (205% of their size, with all of ours too high). Such measurements disagree widely, and a film may have open gaps between its grains. "], "members": [{"member": "Σ11 (113)[1-10] symmetric tilt boundary", "note": "At the boundary its lowest form is Sc on Al and an empty site of Sc, which in r²SCAN is 0.03 eV under the lowest listed one with no antisite.", "r²SCAN": -0.01, "PBEsol": 0.04, "RPBE": 0.05}, {"member": "Σ5 (210)[001] symmetric tilt boundary", "r²SCAN": -0.86, "PBEsol": -0.89, "RPBE": -0.74}, {"member": "Σ3 (112)[1-10] symmetric tilt boundary", "r²SCAN": -0.37, "PBEsol": -0.2, "RPBE": -0.19}, {"member": "Σ5 (310)[001] symmetric tilt boundary", "r²SCAN": -1.12, "PBEsol": -1.08, "RPBE": -0.93}], "agreement": {"margin": 0.05, "all methods": {"on_each_member's_sign": {"agree": 3, "disagree": 0, "too_close_to_tell": 1}, "on_each_pair's_order": {"agree": 6, "disagree": 0}}, "PBEsol against r²SCAN": {"on_each_member's_sign": {"agree": 3, "disagree": 0, "too_close_to_tell": 1}, "on_each_pair's_order": {"agree": 6, "disagree": 0}, "mean_difference": 0.0575, "mean_absolute_difference_as_percent_of_the_mean_size": 12.3, "mean_absolute_difference_in_changes_between_members_as_percent_of_their_mean_size": 16.0}, "RPBE against r²SCAN": {"on_each_member's_sign": {"agree": 3, "disagree": 0, "too_close_to_tell": 1}, "on_each_pair's_order": {"agree": 6, "disagree": 0}, "mean_difference": 0.138, "mean_absolute_difference_as_percent_of_the_mean_size": 23.3, "mean_absolute_difference_in_changes_between_members_as_percent_of_their_mean_size": 11.8}}}, {"quantity": "migration barrier in the easiest direction less the perfect crystal's, in eV", "methods_and_checks": ["r²SCAN forms and saddles in the DFT code, from a learned potential's search, with the other methods as single points on those structures, scaled to their own lattices. They're at 0 K, with one defect in a small periodic cell. Each migration barrier counts from the lowest state in its own cell, so a boundary that binds the mover can have a higher one than the crystal and still carry more. A migration barrier leaves out the cost of forming the defect. Antisites weren't sought beside a guest, while one of the host's own defects stands for any small group that was found with that atom less or more. Too few measurements could be compared to pass or fail our migration barriers in conducting compounds. The mean error of r²SCAN was 1.56 eV for 3 loosely measured activation energies of guests in films of TiN (205% of their size, with all of ours too high). Such measurements disagree widely, and a film may have open gaps between its grains."], "members": [{"member": "Σ11 (113)[1-10] symmetric tilt boundary", "note": "At the boundary its lowest form is Sc on Al and an empty site of Sc, which in r²SCAN is 0.03 eV under the lowest listed one with no antisite.", "r²SCAN": -0.31, "PBEsol": -0.35, "RPBE": -0.26}, {"member": "Σ5 (210)[001] symmetric tilt boundary", "r²SCAN": -0.61, "PBEsol": -0.59, "RPBE": -0.54}, {"member": "Σ3 (112)[1-10] symmetric tilt boundary", "r²SCAN": -0.19, "PBEsol": -0.2, "RPBE": -0.16}, {"member": "Σ5 (310)[001] symmetric tilt boundary", "r²SCAN": -0.16, "PBEsol": -0.21, "RPBE": -0.2}], "agreement": {"margin": 0.05, "all methods": {"on_each_member's_sign": {"agree": 4, "disagree": 0}, "on_each_pair's_order": {"agree": 5, "disagree": 0, "too_close_to_tell": 1}}, "PBEsol against r²SCAN": {"on_each_member's_sign": {"agree": 4, "disagree": 0}, "on_each_pair's_order": {"agree": 5, "disagree": 0, "too_close_to_tell": 1}, "mean_difference": -0.02, "mean_absolute_difference_as_percent_of_the_mean_size": 9.4, "mean_absolute_difference_in_changes_between_members_as_percent_of_their_mean_size": 16.3}, "RPBE against r²SCAN": {"on_each_member's_sign": {"agree": 4, "disagree": 0}, "on_each_pair's_order": {"agree": 5, "disagree": 0, "too_close_to_tell": 1}, "mean_difference": 0.0275, "mean_absolute_difference_as_percent_of_the_mean_size": 15.0, "mean_absolute_difference_in_changes_between_members_as_percent_of_their_mean_size": 23.8}}}, {"quantity": "activation energy of that mover's dilute flux in the easiest direction less the perfect crystal's, in eV (with the segregation energy counted)", "methods_and_checks": ["r²SCAN forms and saddles in the DFT code, from a learned potential's search, with the other methods as single points on those structures, scaled to their own lattices. They're at 0 K, with one defect in a small periodic cell. Each migration barrier counts from the lowest state in its own cell, so a boundary that binds the mover can have a higher one than the crystal and still carry more. A migration barrier leaves out the cost of forming the defect. Antisites weren't sought beside a guest, while one of the host's own defects stands for any small group that was found with that atom less or more. Too few measurements could be compared to pass or fail our migration barriers in conducting compounds. The mean error of r²SCAN was 1.56 eV for 3 loosely measured activation energies of guests in films of TiN (205% of their size, with all of ours too high). Such measurements disagree widely, and a film may have open gaps between its grains. "], "members": [{"member": "Σ11 (113)[1-10] symmetric tilt boundary", "note": "At the boundary its lowest form is Sc on Al and an empty site of Sc, which in r²SCAN is 0.03 eV under the lowest listed one with no antisite.", "r²SCAN": -0.32, "PBEsol": -0.31, "RPBE": -0.21}, {"member": "Σ5 (210)[001] symmetric tilt boundary", "r²SCAN": -1.47, "PBEsol": -1.48, "RPBE": -1.29}, {"member": "Σ3 (112)[1-10] symmetric tilt boundary", "r²SCAN": -0.56, "PBEsol": -0.4, "RPBE": -0.36}, {"member": "Σ5 (310)[001] symmetric tilt boundary", "r²SCAN": -1.27, "PBEsol": -1.29, "RPBE": -1.13}], "agreement": {"margin": 0.05, "all methods": {"on_each_member's_sign": {"agree": 4, "disagree": 0}, "on_each_pair's_order": {"agree": 6, "disagree": 0}}, "PBEsol against r²SCAN": {"on_each_member's_sign": {"agree": 4, "disagree": 0}, "on_each_pair's_order": {"agree": 6, "disagree": 0}, "mean_difference": 0.035, "mean_absolute_difference_as_percent_of_the_mean_size": 5.5, "mean_absolute_difference_in_changes_between_members_as_percent_of_their_mean_size": 13.5}, "RPBE against r²SCAN": {"on_each_member's_sign": {"agree": 4, "disagree": 0}, "on_each_pair's_order": {"agree": 6, "disagree": 0}, "mean_difference": 0.158, "mean_absolute_difference_as_percent_of_the_mean_size": 17.4, "mean_absolute_difference_in_changes_between_members_as_percent_of_their_mean_size": 7.5}}}]}